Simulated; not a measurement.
{"series": "Adsorption of N2O on rutile TiO₂(110)", "what_changes": "how the surface is ended", "about": "These values are gathered from the members' own records, and the series may have further members that aren't given here. A pair of members is compared in the methods that have both. The methods disagree on it if two put it in opposite orders, each by more than any stated margin, and it's otherwise too close to tell if one is within that margin. Signs are counted likewise. A percentage is null where the mean size is within the margin. Agreement between methods doesn't show that they're right.", "quantities": [{"quantity": "adsorption energy, in eV", "methods_and_checks": ["Plane-wave PAW DFT, with one adsorbate in a periodic slab's cell. A learned potential proposed the poses, r²SCAN+rVV10 relaxed the best, and the other functionals took its lowest structure, which they relaxed again on metals and left as it was elsewhere, so another form may be lower in them. Each value is for the lowest structure found in which the adsorbate stays whole, counted from the clean slab and the free adsorbate, and is negative for binding. A member that reacted in every start, or in effect in its lowest structure, is missing. Reactions weren't searched for and no barrier was calculated, so a member with no remark on a lower product may be only metastable too. Members can also differ in their cell, as each one's coverage shows, and unlike surfaces in their slab's thickness and in how fully they're ended."], "members": [{"member": "bare rutile TiO₂(110)", "note": "0.9 per nm²; O bonded to the surface's Ti at 2.43 Å", "r²SCAN+rVV10": -0.52, "rev-vdW-DF2": -0.39, "RPBE-D3": -0.31, "HSE06-D3": -0.49, "ωB97M-V": -0.57}, {"member": "chlorinated rutile TiO₂(110), with 2.6 terminal Cl and 2.6 bridging Cl per nm²", "note": "0.9 per nm²; N bonded to the surface's Ti at 2.38 Å; its class is unchecked against measurements", "r²SCAN+rVV10": -0.61, "rev-vdW-DF2": -0.49, "RPBE-D3": -0.39, "HSE06-D3": -0.57, "ωB97M-V": -0.59}, {"member": "fluorinated rutile TiO₂(110), with 5.2 terminal F and 5.2 bridging F per nm²", "note": "0.9 per nm²; no bond to the surface; counted from a metastable form of the clean slab; its class is unchecked against measurements", "r²SCAN+rVV10": -0.23, "rev-vdW-DF2": -0.15, "RPBE-D3": -0.16, "HSE06-D3": -0.22, "ωB97M-V": -0.23}], "agreement": {"margin": 0.05, "all methods": {"on_each_member's_sign": {"agree": 3, "disagree": 0}, "on_each_pair's_order": {"agree": 2, "disagree": 0, "too_close_to_tell": 1}}, "rev-vdW-DF2 against r²SCAN+rVV10": {"on_each_member's_sign": {"agree": 3, "disagree": 0}, "on_each_pair's_order": {"agree": 3, "disagree": 0}, "mean_difference": 0.11, "mean_absolute_difference_as_percent_of_the_mean_size": 24.3, "mean_absolute_difference_in_changes_between_members_as_percent_of_their_mean_size": 13.2}, "RPBE-D3 against r²SCAN+rVV10": {"on_each_member's_sign": {"agree": 3, "disagree": 0}, "on_each_pair's_order": {"agree": 3, "disagree": 0}, "mean_difference": 0.167, "mean_absolute_difference_as_percent_of_the_mean_size": 36.8, "mean_absolute_difference_in_changes_between_members_as_percent_of_their_mean_size": 39.5}, "HSE06-D3 against r²SCAN+rVV10": {"on_each_member's_sign": {"agree": 3, "disagree": 0}, "on_each_pair's_order": {"agree": 3, "disagree": 0}, "mean_difference": 0.0267, "mean_absolute_difference_as_percent_of_the_mean_size": 5.9, "mean_absolute_difference_in_changes_between_members_as_percent_of_their_mean_size": 7.9}, "ωB97M-V against r²SCAN+rVV10": {"on_each_member's_sign": {"agree": 3, "disagree": 0}, "on_each_pair's_order": {"agree": 2, "disagree": 0, "too_close_to_tell": 1}, "mean_difference": -0.01, "mean_absolute_difference_as_percent_of_the_mean_size": 5.1, "mean_absolute_difference_in_changes_between_members_as_percent_of_their_mean_size": 18.4}}}]}